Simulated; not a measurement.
{"formula": "RbBeH3", "space_group": "P2_1/c", "property": "band gap", "method": {"name": "HSE06, without phonons or spin–orbit coupling, but for the values that name the coupling", "program": "dft", "known_error": "In our tests on crystals other than halides to which it gave 4 to 6 eV, HSE06 missed 14 measured band gaps by 0.4 eV on average, nearly always too narrow, and 28 edges of absorption by as much, either way."}, "notes": ["Coordinates of k are in the reciprocal axes of the conventional cell."], "values": {"band_gap_eV": 5.42, "gap_type": "direct", "valence_top_at": "zone-boundary point k = (0.5, 0, 0)", "conduction_bottom_at": "zone-boundary point k = (0.5, 0, 0)", "least_direct_gap_eV": 5.42, "band_gap_with_spin_orbit_eV": 5.42}, "structure": {"cell": {"a": 6.123, "b": 5.041, "c": 11.044, "beta": 116.63}, "sites": [["Rb", "4e", 0.2248, 0.2436, 0.1805], ["Be", "4e", 0.3738, 0.6547, 0.9692], ["H", "4e", 0.2752, 0.7513, 0.5553], ["H", "4e", 0.2766, 0.7453, 0.3351], ["H", "4e", 0.3558, 0.1419, 0.4633]], "relaxed_in": "r²SCAN", "starting_structure": "a guess, made by putting other elements into another crystal's structure, and relaxing or resizing it with learned potentials"}, "ground_state": {"method": "r²SCAN", "program": "dft", "energy_above_hull_meV_per_atom": 0, "band_gap_eV": 4.75, "magnetic_order": "none"}, "notes_on_the_results": {"notes": ["Spin–orbit coupling doesn't change the gap in r²SCAN on this structure, and so is taken not to change HSE06's."]}, "run_times": {"this_property": ["HSE06 single point with band energies (20 atoms, 18 k-points, bands at 3 k-points): 10 s on 16 vCPUs (Intel Xeon).", "r²SCAN+SOC single point with band energies (20 atoms, 36 k-points, with a search for the band edges over many further k-points): 11 s on 16 vCPUs (Intel Xeon).", "Together these used 5.6 vCPU-minutes.", "Of these, the runs added for a study of the band edges with spin–orbit coupling (methods run: r²SCAN+SOC) used 2.9 vCPU-minutes.", "A calculation may also rest on runs that weren't added for it."]}}